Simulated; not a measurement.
{"material": "Fm-3m TiN(100) on I-42d MgGeAs₂(001)", "family": "metals on semiconductors and insulators", "design": {"substrate": "MgGeAs2", "film": "TiN", "fit": 1}, "method": "One abrupt interface between two stoichiometric slabs in vacuum, at 0 K, with the film strained to the substrate. Indices are on the axes of each space group's standard setting. Each crystal was relaxed beforehand in r²SCAN+rVV10 in VASP. The learned potential PET-MAD ranked its faces and endings, and with D3 chose the arrangement, and but for magnetic metals and some other magnets set the film's thinning and inner displacements and each slab's far face, which DFT holds as they are. r²SCAN+rVV10 in our DFT code (PAW, 480 eV, dipole correction) relaxed up to 6 Å on each side of the interface, and the same atoms of each slab alone, for up to three pairs of endings. The values are those of the pair with the highest work of separation less the cost of its two cuts, which is the potential's less what the bare slabs gain in DFT. Band edges are those of the unstrained bulk crystals in HSE06, plus any spin–orbit shift from r²SCAN in VASP, lined up by the atoms' potentials in each slab's middle, and followed to the interface along any field there.", "check_against_measurements": {"summary": "The barriers were compared with published measurements on 249 pairs, whatever face was measured and with a pair's two barriers related by its measured gap, and were 0.45 eV off for electrons and 0.53 for holes (root mean square), with the largest misses on wide gaps. Their differences between two substrates under one metal beat predicting none, though for electrons only narrowly without the gaps of over 5 eV, but those between two metals on one substrate didn't: they were 0.44 eV off against 0.38, though 70% of those measured at 0.2 eV or more had the right sign. The works were compared with those of 62 pairs, mostly from liquid drops on ceramics or glass and then raised by 28% (the median by which the solid metals' calculated surface energies exceed their liquids' measured surface tensions), and were 0.76 J/m² too high on average, most of all on nitrides, SiC and diamond, and their differences were worse than predicting none (1.04 against 0.54 J/m²). The dipole is unchecked. Where two metals' barriers were calculated to differ by 0.65 eV or more, the measured difference was typically a third of that, so a ranking of metals is the calculation's, and may not hold in real contacts. The 25 electron barriers that were calculated at 0.6 eV or less, with 1.5 eV or more for holes, were 0.5 eV too low on average. About a fifth of the library was added after this comparison: most of its magnets, ordered alloys and semimetals, every crystal of over 24 atoms, and those with Pr, Nd or a noble gas. Eleven electron barriers with those metals, seven of them Cr's, were then 0.77 eV off, or 0.43 without Cr on BN, which was 2.2 eV too low. Three more were stopped unfinished.", "properties": {"electron barrier": {"bar": "missed, with an error in a change of substrate of 0.63 eV, against a bar of 0.40 and 1.31 for predicting no change", "least_change_taken_as_resolved": "0.65 eV"}, "hole barrier": {"bar": "missed, with an error in a change of substrate of 0.80 eV, against a bar of 0.40 and 1.71 for predicting no change", "least_change_taken_as_resolved": "0.8 eV"}}, "failed": {"a barrier's change between two metals on one substrate": "an error of 0.44 eV, against a bar of 0.40 and 0.38 for predicting no change", "work of separation": "an error in a change of 1.04 J/m², against a bar of 0.45 and 0.54 for predicting no change"}}, "known_limit": "Against measurements of liquid metals on crystals with a gap, this method's works of separation did worse than predicting no change. They are those of ideal, clean faces, and can be many times the measured ones, above all on diamond, SiC and nitrides. Our DFT code often warns that a k-mesh, which is shifted off Γ, lacks the crystal's symmetry. For 107 bulk crystals with that warning, the HSE06 gaps were within 0.1 eV of VASP's. Its effect on the slabs is untested.", "warnings": ["Nothing tests how far the two crystals would react in time, or whether this interface could be grown. Other faces, endings or oxygen contents can give very different values."], "caution": "Some of these results are doubtful; see the notes after them.", "substrate": {"formula": "MgGeAs2", "space_group": "I-42d", "lattice_lengths_A": [5.944, 5.944, 11.071], "face": "(001)", "cells_in_the_ending": 1, "outer_planes_before_relaxing": "As, MgGe at 1.4 Å, As₂ at 2.8 Å (the cut goes through a plane of As₂, and leaves it partly filled, with As)", "on_the_relaxed_bare_face": "each element's outermost atom lies at a depth of 0.0 Å for As, 1.2 Å for Mg and 1.6 Å for Ge", "hse06_gap_eV": 1.51, "r2scan_rvv10_gap_without_spin_orbit_coupling_eV": 1.25, "spin_orbit_coupling_included": true, "bare_ionisation_energy_eV": 5.52, "bare_electron_affinity_eV": 4.0}, "film": {"formula": "TiN", "space_group": "Fm-3m", "lattice_lengths_A": [4.233, 4.233, 4.233], "face": "(100)", "cells_in_the_ending": 1, "outer_planes_before_relaxing": "TiN, TiN at 2.1 Å", "on_the_relaxed_bare_face": "each element's outermost atom lies at a depth of 0.0 Å for N and 0.2 Å for Ti", "note": "The lattice lengths are the unstrained crystal's, and the bare levels the strained film's.", "bare_work_function_eV": 2.79}, "fit": "4 cells of TiN(100) on 1 of MgGeAs₂(001), with [01-1] along [100], in 35.3 Å² and 80 atoms; the film is strained by −0.7% and −0.7% in the plane and +0.5% along its normal", "values": {"electron_barrier_eV": 1.27, "hole_barrier_eV": 0.24, "work_of_separation_J_per_m2": 1.1, "shortest_distance_across_A": 2.29, "interface_dipole_eV": -2.49}, "standard_errors": {}, "definitions": {"electron_barrier_eV": "The substrate's conduction edge less the Fermi level.", "hole_barrier_eV": "The Fermi level less the substrate's valence edge.", "work_of_separation_J_per_m2": "The energy to part the interface into two relaxed slabs, with the film still strained.", "shortest_distance_across_A": "The shortest distance between an atom of the substrate and one of the film.", "interface_dipole_eV": "How far joining raises the film's levels against the substrate's, from where a common vacuum level puts them."}, "search": ["the learned potential PET-MAD, with D3's dispersion, relaxed 32 placings, and has a work of separation of 1.11 J/m² for this one", "MgGeAs₂ ends, before relaxing and in one cell of its face, in As, MgGe at 1.4 Å, As₂ at 2.8 Å (the cut goes through a plane of As₂, and leaves it partly filled, with As)", "TiN ends, before relaxing and in one cell of its face, in TiN, TiN at 2.1 Å"], "other_endings": [], "bonding": "shortest distance across 2.29 Å (N–Mg, the film's atom first); contacts within 1.17 times their covalent radii and 0.7 Å of both atoms' shortest: N–Mg 2.8 per nm² at 2.29 Å, Ti–As 5.7 per nm² at 2.65–2.75 Å, Ti–Ge 2.8 per nm² at 2.84 Å", "structure": {"cell_A": [[5.944, 0.0, 0.0], [0.0, 5.944, 0.0], [0.0, 0.0, 48.0]], "symbols": "As Mg Ge As As Mg Ge As As Mg Ge As As Mg Ge As As Mg Ge As As Mg Ge As As Mg Ge As As Mg Ge As Ti N Ti N Ti N Ti N Ti N Ti N Ti N Ti N Ti N Ti N Ti N Ti N Ti N Ti N Ti N Ti N Ti N Ti N Ti N Ti N Ti N Ti N Ti N Ti N", "substrate_atoms": 32, "positions_from_the_learned_potential_A": [[3.68, 4.07, 6.97], [5.73, 3.31, 8.31], [3.32, 5.51, 8.68], [1.44, 4.6, 9.86], [4.55, 1.36, 9.75], [2.98, 2.93, 11.19], [0.0, 0.03, 11.26], [1.34, 1.49, 12.62], [4.61, 4.46, 12.62], [2.97, 0.0, 14.0], [0.0, 2.97, 14.0], [4.46, 1.63, 15.38], [1.49, 4.31, 15.38], [0.0, 0.0, 16.77], [2.97, 2.97, 16.77], [4.31, 4.46, 18.15], [1.63, 1.49, 18.15], [0.0, 2.97, 19.54], [2.97, 0.0, 19.54], [1.49, 4.61, 20.92], [4.46, 1.34, 20.92], [2.97, 2.97, 22.3], [0.0, 0.0, 22.3], [1.41, 1.45, 23.63], [4.58, 4.49, 23.72], [2.84, 5.94, 25.25], [0.07, 2.95, 24.95], [4.53, 1.66, 26.29], [1.27, 4.31, 26.57], [5.15, 5.52, 27.93], [3.17, 3.14, 27.67], [2.27, 0.9, 28.1], [5.17, 5.31, 40.84], [3.69, 0.86, 41.03], [3.68, 0.85, 38.83], [5.17, 5.31, 38.85], [5.17, 5.31, 36.75], [3.68, 0.85, 36.72], [3.68, 0.86, 34.59], [5.17, 5.31, 34.61], [5.15, 5.33, 32.46], [3.68, 0.85, 32.47], [3.66, 0.87, 30.37], [5.18, 5.33, 30.18], [2.2, 5.31, 40.84], [0.71, 0.86, 41.03], [0.71, 0.85, 38.83], [2.2, 5.31, 38.85], [2.2, 5.31, 36.75], [0.71, 0.85, 36.72], [0.71, 0.85, 34.59], [2.2, 5.31, 34.64], [2.21, 5.31, 32.52], [0.72, 0.85, 32.48], [0.74, 0.87, 30.39], [2.19, 5.26, 30.46], [5.17, 2.34, 40.84], [3.69, 3.83, 41.03], [3.68, 3.83, 38.83], [5.17, 2.34, 38.85], [5.17, 2.34, 36.75], [3.68, 3.83, 36.72], [3.69, 3.83, 34.59], [5.17, 2.34, 34.63], [5.16, 2.32, 32.5], [3.69, 3.83, 32.48], [3.67, 3.82, 30.39], [5.18, 2.33, 30.35], [2.2, 2.34, 40.84], [0.71, 3.83, 41.03], [0.71, 3.83, 38.83], [2.2, 2.34, 38.85], [2.2, 2.34, 36.75], [0.71, 3.83, 36.72], [0.71, 3.83, 34.59], [2.2, 2.34, 34.65], [2.2, 2.34, 32.54], [0.7, 3.83, 32.49], [0.73, 3.82, 30.49], [2.18, 2.39, 30.48]], "relaxed_positions_A": [[3.68, 4.07, 6.97], [5.73, 3.31, 8.31], [3.32, 5.51, 8.68], [1.44, 4.6, 9.86], [4.55, 1.36, 9.75], [2.98, 2.93, 11.19], [0.0, 0.03, 11.26], [1.34, 1.49, 12.62], [4.61, 4.46, 12.62], [2.97, 0.0, 14.0], [0.0, 2.97, 14.0], [4.46, 1.63, 15.38], [1.49, 4.31, 15.38], [0.0, 0.0, 16.77], [2.97, 2.97, 16.77], [4.31, 4.46, 18.15], [1.63, 1.49, 18.15], [0.0, 2.97, 19.54], [2.97, 0.0, 19.54], [1.49, 4.61, 20.92], [4.46, 1.34, 20.92], [2.97, 2.97, 22.3], [0.0, 0.0, 22.3], [1.4, 1.46, 23.63], [4.58, 4.47, 23.72], [2.86, 5.93, 25.19], [0.06, 2.95, 24.97], [4.53, 1.64, 26.34], [1.28, 4.33, 26.59], [5.18, 5.54, 27.95], [3.15, 3.12, 27.73], [2.28, 0.87, 28.18], [5.17, 5.31, 40.89], [3.69, 0.85, 41.08], [3.69, 0.85, 38.88], [5.17, 5.31, 38.9], [5.17, 5.31, 36.8], [3.69, 0.85, 36.77], [3.69, 0.85, 34.64], [5.17, 5.31, 34.68], [5.16, 5.33, 32.55], [3.69, 0.85, 32.52], [3.66, 0.86, 30.43], [5.18, 5.33, 30.22], [2.2, 5.31, 40.89], [0.72, 0.85, 41.08], [0.71, 0.85, 38.88], [2.2, 5.31, 38.9], [2.2, 5.31, 36.8], [0.72, 0.85, 36.77], [0.71, 0.85, 34.64], [2.2, 5.31, 34.69], [2.21, 5.31, 32.56], [0.71, 0.85, 32.52], [0.74, 0.88, 30.45], [2.2, 5.26, 30.53], [5.17, 2.34, 40.89], [3.69, 3.83, 41.08], [3.69, 3.82, 38.88], [5.17, 2.34, 38.9], [5.17, 2.34, 36.8], [3.69, 3.82, 36.77], [3.7, 3.83, 34.64], [5.17, 2.34, 34.68], [5.16, 2.33, 32.57], [3.69, 3.83, 32.53], [3.68, 3.81, 30.44], [5.18, 2.34, 30.42], [2.2, 2.34, 40.89], [0.72, 3.83, 41.08], [0.71, 3.82, 38.88], [2.2, 2.34, 38.9], [2.2, 2.34, 36.8], [0.72, 3.82, 36.77], [0.7, 3.83, 34.63], [2.2, 2.34, 34.69], [2.21, 2.33, 32.56], [0.71, 3.83, 32.53], [0.73, 3.82, 30.53], [2.18, 2.38, 30.54]], "largest_force_eV_per_A": 0.044}, "notes_on_the_results": {"warnings": ["MgGeAs₂'s bare levels, and so the dipole, are those of its partly filled plane, and may be far from a real surface's. So may the line-up, where the crystals hardly bond.", "The joined cell has rearranged, moving an atom of As in MgGeAs₂ by 1.4 Å, and another search could end elsewhere.", "The crystals have begun to react or mix, and the values include that. These atoms have lost at least half of their shortest bonds to their own crystal, and are bonded to the other: 1 As of MgGeAs₂ (from Mg to Ti)."]}, "run_times": ["structure search with the learned potential PET-MAD and D3 (80 atoms): 141 s on 16 vCPUs (AMD EPYC).", "r²SCAN+rVV10 potentials and edges of a bulk crystal in our DFT code (8 atoms): 6 s on 16 vCPUs (AMD EPYC).", "HSE06 band edges of a bulk crystal in our DFT code (8 atoms): 21 s on 16 vCPUs (AMD EPYC).", "r²SCAN+rVV10 relaxation of a slab in our DFT code, 3 runs (32 to 80 atoms): 42 to 239 s each on 16 vCPUs (AMD EPYC).", "r²SCAN+rVV10 single point of a slab in our DFT code, 3 runs (32 to 80 atoms): 34 to 155 s each on 16 vCPUs (AMD EPYC, Intel Xeon)."]}